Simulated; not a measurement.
{"series": "The cleavage of zinc-blende InP on (1 1 0), with H between sites", "what_changes": "the coverage", "about": "These values are gathered from the members' own records, and the series may have further members that aren't given here. A pair of members is compared in the methods that have both. The methods disagree on it if two put it in opposite orders, each by more than any stated margin, and it's otherwise too close to tell if one is within that margin. Signs are counted likewise. A percentage is null where the mean size is within the margin. Agreement between methods doesn't show that they're right.", "quantities": [{"quantity": "the change in the relaxed work of separation, in eV for each guest", "methods_and_checks": ["The work of separation is the energy to part the crystal at a cut, per unit area, and so is the sum of the two new faces' energies. The rigid one moves the two sides apart with no atom relaxed, and the traction is its slope with the opening. The relaxed work's change for each guest is the guest's energy on the new face less that in the crystal, which is the segregation energy in Rice and Wang's theory of embrittlement. A negative one weakens the crystal. The number of guests is fixed, as in a fast fracture, and every cell is neutral. r²SCAN relaxed a member in VASP 6.6.1 (a patched build), and any other functional is a single point on its structures, strained to its own lattice but for HSE06 and r²SCAN+rVV10. Values of this sort haven't been checked against measurements."], "members": [{"member": "2.03 per nm²", "note": "From either of two starts, a single point for PBEsol's value kept under half the moments of the state that it repeats, so it may be another magnetic state's.", "r2SCAN": -1.42, "PBEsol": -1.19, "r2SCAN+rVV10": -1.41, "HSE06": -1.45}, {"member": "4.05 per nm²", "note": "From either of two starts, a single point for PBEsol's value kept under half the moments of the state that it repeats, so it may be another magnetic state's.", "r2SCAN": -1.31, "PBEsol": -1.0, "r2SCAN+rVV10": -1.3, "HSE06": -1.36}, {"member": "8.11 per nm²", "r2SCAN": -0.65, "PBEsol": -0.56, "r2SCAN+rVV10": -0.63, "HSE06": -0.68}], "agreement": {"margin": 0.03, "all methods": {"on_each_member's_sign": {"agree": 3, "disagree": 0}, "on_each_pair's_order": {"agree": 3, "disagree": 0}}, "PBEsol against r2SCAN": {"on_each_member's_sign": {"agree": 3, "disagree": 0}, "on_each_pair's_order": {"agree": 3, "disagree": 0}, "mean_difference": 0.21, "mean_absolute_difference_as_percent_of_the_mean_size": 18.6, "mean_absolute_difference_in_changes_between_members_as_percent_of_their_mean_size": 28.6}, "r2SCAN+rVV10 against r2SCAN": {"on_each_member's_sign": {"agree": 3, "disagree": 0}, "on_each_pair's_order": {"agree": 3, "disagree": 0}, "mean_difference": 0.0133, "mean_absolute_difference_as_percent_of_the_mean_size": 1.2, "mean_absolute_difference_in_changes_between_members_as_percent_of_their_mean_size": 1.3}, "HSE06 against r2SCAN": {"on_each_member's_sign": {"agree": 3, "disagree": 0}, "on_each_pair's_order": {"agree": 3, "disagree": 0}, "mean_difference": -0.0367, "mean_absolute_difference_as_percent_of_the_mean_size": 3.3, "mean_absolute_difference_in_changes_between_members_as_percent_of_their_mean_size": 2.6}}}, {"quantity": "the change in the peak of the rigid traction, in per cent"}]}